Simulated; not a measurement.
{"property": "energy of slip along a plane", "host": "InP", "host_structure": "zinc-blende", "slip": "slip by 1/2[1 -1 0] on (1 1 1), in the shuffle set", "series": ["The slip by 1/2[1 -1 0] on (1 1 1), in the shuffle set in zinc-blende crystals", "Slip in zinc-blende InP"], "definition": "It's the generalised stacking-fault energy: the excess over the perfect crystal, for each unit of area, as the crystal above a plane slips on that below. Its highest value is the unstable fault energy, and isn't a dislocation's Peierls barrier. On the straight path the atoms and the cell relax only along the normal. Its second half mirrors its first. On the free path they also relax sideways, at right angles to the vector. No atom relaxes along the vector, and the plane keeps its smallest cell, so a lower route may exist.", "method": "r²SCAN, with plane waves and PAW, in a leaning periodic cell of 12 atoms with no vacuum, and one slip plane in its 20 Å. The learned potential PET-MAD mapped 165 shifts, up to 1.5 Å to either side of the straight path. Its lowest route gave the free path's starts. The plane waves faded out smoothly about a cutoff of 360 eV, with Gaussian smearing of 0.05 eV, and energies are taken to zero width. It was relaxed on 7×7×1 (generalised) k-points, and its energy is on 11×11×1 (generalised). The DFT code's search for lower electronic states ran on each final structure, and included magnetic ones. HSE06, PBEsol and LDA repeated the highest points as single points on r²SCAN's structures, at 300, 300 and 300 eV. The structures were scaled by 0.995 for PBEsol and 0.987 for LDA, which brings the pure host to that functional's own volume. HSE06 took the coarser mesh, and its energies add r²SCAN's change from that to the finer one. There is no spin–orbit coupling, and no vibration or temperature. Neighbours are listed out to 3.12 Å, or to 1.22 times the nearest one's distance if that is more.", "known_errors": "The energy of slip hasn't been checked against measurements. Cells half as long again moved six curves' tops by 0.3% on average. A search on a wider grid, with about four times the points, found no lower unbroken path for any of 20 curves drawn at random.", "geometry_r2SCAN": {"vector_in_the_printed_cells_ang": [2.088, -3.617, 0.0], "its_length_ang": 4.177, "gap_between_the_atomic_planes_ang": 2.558}, "straight_path": {"highest_energy_mJ_per_m2": {"r2SCAN": 1016, "HSE06": 1064, "PBEsol": 899, "LDA": 932}, "agreement": "The methods agree on the sign. They span 165, or 17% of their mean size.", "its_share_of_the_vector": 0.5, "steepest_slope_r2SCAN_GPa": 8.16, "curve_r2SCAN": {"share_of_the_vector": [0.062, 0.125, 0.188, 0.25, 0.312, 0.375, 0.438, 0.5], "energy_mJ_per_m2": [22.9, 91.9, 207, 368, 565, 776, 949, 1016], "restoring_stress_GPa": [1.76, 3.53, 5.31, 6.95, 8.05, 7.76, 5.02, 0.0], "expansion_along_the_normal_ang": [0.0, -0.01, -0.02, -0.04, -0.04, -0.04, -0.03, -0.02], "gap_on_the_mesh_eV": [1.7, 1.66, 1.59, 1.5, 1.39, 1.16, 0.95, 0.85], "shortest_distance_across_the_plane_ang": ["In–P 2.56", "In–P 2.58", "In–P 2.60", "In–P 2.65", "In–P 2.71", "In–P 2.81", "In–P 2.95", "In–P 3.12"]}, "at_the_highest_point_r2SCAN": {"on_the_coarser_mesh_mJ_per_m2": 1017, "nearest_inequivalent_atoms": [{"element": "In", "height_ang": -4.65, "neighbours_ang": "3 P at 2.558, 1 P at 2.570", "bader_charge_e": 0.95}, {"element": "P", "height_ang": -2.08, "neighbours_ang": "1 In at 2.570, 3 In at 2.582", "bader_charge_e": -0.91}, {"element": "In", "height_ang": -1.16, "neighbours_ang": "3 P at 2.582, 2 P at 3.117", "bader_charge_e": 1.01}, {"element": "P", "height_ang": 1.16, "neighbours_ang": "3 In at 2.607, 2 In at 3.117", "bader_charge_e": -1.04}, {"element": "In", "height_ang": 2.15, "neighbours_ang": "1 P at 2.562, 3 P at 2.607", "bader_charge_e": 0.94}, {"element": "P", "height_ang": 4.71, "neighbours_ang": "3 In at 2.556, 1 In at 2.562", "bader_charge_e": -0.96}], "cell_ang": [[4.177, 0.0, 0.0], [2.088, 3.617, 0.0], [-1.044, 1.809, 20.445]], "atoms_ang": ["P 2.088 3.617 1.292", "In 2.088 1.206 2.141", "P 2.088 1.206 4.702", "In 4.177 2.411 5.557", "P 4.177 2.411 8.127", "In 2.088 3.617 9.051", "P 3.133 1.809 11.365", "In 1.044 3.014 12.356", "P 1.044 3.014 14.917", "In 3.133 4.220 15.763", "P 3.133 4.220 18.326", "In 3.133 1.809 19.176"]}}, "free_path": {"highest_energy_mJ_per_m2": {"r2SCAN": 904, "HSE06": 958, "PBEsol": 792, "LDA": 822}, "agreement": "The methods agree on the sign. They span 166, or 19% of their mean size.", "its_share_of_the_vector": 0.5, "curve_r2SCAN": {"share_of_the_vector": [0.062, 0.125, 0.188, 0.25, 0.312, 0.375, 0.438, 0.5, 0.562, 0.625, 0.688, 0.75, 0.812, 0.875, 0.938], "energy_mJ_per_m2": [22.9, 91.1, 203, 355, 533, 713, 852, 904, 852, 713, 533, 355, 203, 91.1, 22.9], "restoring_stress_GPa": [1.75, 3.48, 5.08, 6.43, 7.09, 6.42, 3.88, 0.0, -3.89, -6.4, -7.09, -6.43, -5.08, -3.48, -1.75], "expansion_along_the_normal_ang": [0.0, -0.01, -0.03, -0.05, -0.08, -0.11, -0.13, -0.13, -0.13, -0.1, -0.08, -0.05, -0.03, -0.01, 0.0], "move_to_the_side_ang": [-0.02, -0.05, -0.11, -0.19, -0.29, -0.43, -0.55, -0.6, -0.55, -0.43, -0.29, -0.19, -0.11, -0.05, -0.02], "gap_on_the_mesh_eV": [1.7, 1.66, 1.59, 1.51, 1.35, 1.07, 0.87, 0.75, 0.87, 1.06, 1.35, 1.51, 1.59, 1.66, 1.7], "shortest_distance_across_the_plane_ang": ["In–P 2.56", "In–P 2.58", "In–P 2.60", "In–P 2.64", "In–P 2.70", "In–P 2.79", "In–P 2.92", "In–P 3.08", "In–P 2.92", "In–P 2.79", "In–P 2.70", "In–P 2.64", "In–P 2.60", "In–P 2.58", "In–P 2.56"]}, "at_the_highest_point_r2SCAN": {"on_the_coarser_mesh_mJ_per_m2": 905, "nearest_inequivalent_atoms": [{"element": "In", "height_ang": -4.58, "neighbours_ang": "2 P at 2.557, 2 P at 2.564", "bader_charge_e": 0.96}, {"element": "P", "height_ang": -2.02, "neighbours_ang": "1 In at 2.539, 1 In at 2.565, 2 In at 2.596", "bader_charge_e": -0.92}, {"element": "In", "height_ang": -1.11, "neighbours_ang": "1 P at 2.539, 2 P at 2.596, 2 P at 3.079", "bader_charge_e": 1.03}, {"element": "P", "height_ang": 1.11, "neighbours_ang": "1 In at 2.562, 2 In at 2.637, 2 In at 3.079", "bader_charge_e": -1.06}, {"element": "In", "height_ang": 2.11, "neighbours_ang": "2 P at 2.561, 2 P at 2.637", "bader_charge_e": 0.95}, {"element": "P", "height_ang": 4.67, "neighbours_ang": "4 In at 2.557", "bader_charge_e": -0.96}], "cell_ang": [[4.177, 0.0, 0.0], [2.088, 3.617, 0.0], [-1.561, 1.51, 20.328]], "atoms_ang": ["P 2.120 3.635 1.349", "In 2.120 1.224 2.200", "P 2.136 1.233 4.759", "In 4.228 2.441 5.615", "P 4.090 2.361 8.175", "In 1.966 3.547 9.084", "P 2.610 1.507 11.299", "In 0.475 2.686 12.302", "P 0.562 2.736 14.859", "In 2.651 3.942 15.706", "P 2.650 3.942 18.267", "In 2.650 1.530 19.118"]}}, "perfect_crystal_r2SCAN": {"space_group": "F-43m (216)", "unstrained_cell_to_which_the_indices_refer": {"a_ang": 5.907, "b_ang": 5.907, "c_ang": 5.907, "alpha": 90.0, "beta": 90.0, "gamma": 90.0}, "bulk_modulus_at_fixed_shape_and_sites_GPa": 68, "unstrained_gap_eV": 1.03, "atoms": [{"element": "P", "neighbours_ang": "4 In at 2.558", "bader_charge_e": -0.98}, {"element": "In", "neighbours_ang": "4 P at 2.558", "bader_charge_e": 0.98}]}, "run_times": ["r²SCAN relaxation of the perfect crystal, in the DFT code (2 atoms): 7 s on 8 vCPUs (AMD EPYC).", "a search of paths of slip on the learned potential PET-MAD (8 atoms): 21 s on 16 vCPUs (AMD EPYC).", "r²SCAN single points of the perfect crystal, in the DFT code (12 atoms): 10 s on 8 vCPUs (AMD EPYC).", "r²SCAN relaxations and single points along a slip, in the DFT code, 3 runs (12 atoms): 30 to 929 s each on 16 vCPUs (AMD EPYC, Intel Xeon).", "HSE06 single points on r²SCAN's structures, in the DFT code (12 atoms): 169 s on 16 vCPUs (Intel Xeon).", "PBEsol search for the perfect crystal's volume, in the DFT code (2 atoms): 4 s on 8 vCPUs (AMD EPYC).", "PBEsol single points on r²SCAN's structures, in the DFT code (12 atoms): 66 s on 16 vCPUs (Intel Xeon).", "LDA search for the perfect crystal's volume, in the DFT code (2 atoms): 4 s on 8 vCPUs (AMD EPYC).", "LDA single points on r²SCAN's structures, in the DFT code (12 atoms): 90 s on 16 vCPUs (Intel Xeon)."]}